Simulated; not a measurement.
{"film": "amorphous In–Ga–Zn oxide (In:Ga:Zn = 2:1:3)", "defect": "an added H₂ molecule", "series": "H₂ molecules in amorphous In–Ga–Zn oxide (In:Ga:Zn = 2:1:3), from site to site", "method": "Plane-wave PAW DFT in our DFT code, at the one k-point (¼, ¼, ¼) and at the film's own fixed lattice. r²SCAN found the structures, with the middle of a smooth cutoff at 330 eV in the searches and then at 540 eV. HSE06, DD-PBE0 and HISS are single points at those structures, at 510 eV. DD-PBE0 has 1/ε∞ = 0.26 of exact exchange, by the film's calculated ε∞, and HISS is a double range-separated hybrid. An even number of electrons was relaxed without spin, and then tested for a lower magnetic state in r²SCAN, but in the hybrids only at saddles with a narrow gap. \"HSE06, relaxed\" is no single point, but has each structure converged again in HSE06. At each charge DFT relaxed starting structures about the site, and for a full shell that stayed there a learned potential proposed more. The lowest form at the site was taken, which needn't be the lowest in the cell. Where hops were searched, it then settled, step by step, into any lower minimum that it reaches with its electrons kept, either over less than 0.2 eV or, if that minimum is no hop away, by a way no higher than its lowest hop. Values are for the settled form unless they say otherwise. Only intact H₂ was searched, and a split pair may lie lower. Its turning is treated as a harmonic vibration, which is crude in a wide void. A hop moves an O or H by over 1.5 Å to another site, or changes what an H is bonded to. It keeps any trapped electrons at every minimum and saddle on its way, and in r²SCAN has a barrier back of at least 0.15 eV. Its barrier is r²SCAN's highest saddle over the start, with no zero-point energy or correction for images. Where it has several, those within 0.1 eV of that one were tested too, and some lower ones, as where its prefactor is large. Its rate adds the waiting time over any of them that lengthens the wait by a quarter or more in some method. An untested one may still be the slowest. A rate is along that one way, and counts no time in any minimum but the start. A hop's end may fall further. A single hop may be undone, so these aren't the activation energies of diffusion. Climbing-image nudged elastic bands (NEBs) ran towards the likeliest neighbouring minima. A saddle was sought at each hump, and any that converged was relaxed down both sides, until saddles, or NEBs with no hump, joined the two ends, or a few rounds had run. The lowest hops found are given, with each sort of end in turn. Rates are from harmonic transition-state theory with quantum modes and no thermal expansion, times Skodje and Truhlar's tunnelling factor for a parabolic barrier. A prefactor is one saddle's rate divided by exp(−barrier/kT), so it includes the zero-point energy, which the barrier leaves out. Every method's rate has r²SCAN's prefactor, in which any other mode within 15 cm⁻¹ of zero counts as 15. The modes are the whole cell's, at the lower cutoff. Structures and charges are r²SCAN's. In, Ga and Zn count as bonded to O within 2.65, 2.35 and 2.5 Å, and to H within 2.45, 2.2 and 2.25. A bond to O is broken or made if it passes that by 0.15 Å on both sides. Coordinates are in Å from the O, the vacant site, the H or the middle of two H.", "film's_making": "The film is modelled by 7 cubic, periodic and stoichiometric cells of 162 atoms, with no surface and no hydrogen of their own. A learned potential cooled each from a melt, at 10 K/ps from 1,900 to 700 K, at no pressure. 3 more of this film's cells were dropped for beginning to crystallise. r²SCAN relaxed the cells to zero pressure, though a cube keeps a shear stress of about 1 GPa, and aged them: it put a vacancy (neutral, and +2) or a proton at each O, or a hydride beside each metal atom, relaxed, undid that and relaxed again, and kept any form that was over 0.04 eV lower with no O–O or metal–metal bond. A wider search can still find lower ones. A sputtered or ALD film isn't made so, and its structure may differ.", "known_errors": "At 34 sites r²SCAN's search was repeated with twice the effort and another seed. Of their 50 lowest barriers, 37 stayed within 0.05 eV. The rest moved by a median of 24%, and three several-fold, mostly as the defect began in another form. At the full cutoff and with opposite finite differences, 12 hops' r²SCAN prefactors moved by 0.08 of a decade (root mean square; 20%), but the harmonic approximation itself wasn't tested. Converged again in cells eight times as large, in r²SCAN at the lower cutoff, 61 barriers moved by 0.10 eV (root mean square; 12% of their mean), and most where the defect rearranges the film widely. Nine more had saddles whose filled level lay over r²SCAN's conduction edge or within 0.3 eV of it, and at least four of those ionised. Even with their electrons kept at the defect, the nine fell by 25% on average (17% in HSE06 at those structures), and two by over 75%. At the same structures, 31 r²SCAN barriers differed in VASP by 0.05 eV (root mean square; 6%). Against the RPA at the same structures, 36 barriers of defects with H were on average 12% lower in r²SCAN, and 7 to 8% in HSE06 and DD-PBE0, while HISS's scattered by 12%. For 24 of bare vacancies, the root mean square difference was 5% in HSE06 and DD-PBE0, 10% in r²SCAN and 14% in HISS.", "lab_check": "We found no measured barrier or rate that is known to be this defect's, so these values are unchecked. Models of films' anneals and transistors' drift that were built on like calculations have missed their tests against measurements.", "cell": {"atoms": "In24 Ga12 Zn36 O90", "side_Å": 12.63, "film's_density_g/cm³": 6.06}, "site": "cell 2, site 135, an O that was chosen beside its cell's widest void", "charges": [{"charge": "0", "start": {"hydrogen_is": "H₂", "hydrogen": [{"nearest_O_Å": 2.512, "other_H_Å": 0.753, "Bader_charge_e": -0.06}, {"nearest_O_Å": 2.219, "other_H_Å": 0.753, "Bader_charge_e": 0.05}]}, "search": "33 relaxations at neighbouring places, 27 NEBs and 31 saddles", "hops": [{"hop": "from H₂ to one H on metal and a hydroxyl", "saddles_on_the_way": 1, "H_moves_Å": [0.37, 1.38], "film's_change": {"furthest_move": "Zn by 0.85 Å", "move_over_0.5_Å": "1 Zn, 1 In and 1 O", "bonds_broken": "1 In–O and 2 Zn–O", "bonds_made": "1 In–O"}, "saddle": {"its_unstable_mode_moves_most": "H", "hydrogen": [{"nearest_O_Å": 2.265, "its_metals": "Zn at 1.81 Å (3 O)", "other_H_Å": 0.932, "Bader_charge_e": -0.38}, {"nearest_O_Å": 1.335, "next_O_Å": 2.76, "between_those_O_Å": 3.17, "nearest_O's_metals": "Zn at 1.98 Å (4 O), Zn at 2.01 Å (4 O), In at 2.17 Å (6 O)", "other_H_Å": 0.932, "Bader_charge_e": 0.35}], "atoms_within_3.5_Å_of_the_moving_H_xyz": "H 0.00 0.00 0.00; H -0.62 0.22 0.66; O 0.90 -0.42 -0.89; Zn -0.06 1.43 1.89; Zn 2.27 0.87 -0.27; In 1.34 -2.33 0.05; In -2.28 -0.14 -1.51; O 1.73 1.71 1.30; O -1.74 1.83 -1.35; Zn 1.30 0.24 -2.74; O -2.75 -1.33 0.04; O -0.05 -2.77 1.72; O -0.19 -3.00 -1.45; O 2.35 -1.60 1.86", "imaginary_wavenumber_cm⁻¹": 617}, "end": {"hydrogen_is": "one H on metal and a hydroxyl", "hydrogen": [{"nearest_O_Å": 2.607, "its_metals": "Zn at 1.69 Å (3 O), In at 2.07 Å (5 O)", "other_H_Å": 2.035, "Bader_charge_e": -0.49}, {"nearest_O_Å": 0.972, "next_O_Å": 2.77, "between_those_O_Å": 3.05, "nearest_O's_metals": "Zn at 2.07 Å (4 O), Zn at 2.08 Å (4 O), In at 2.26 Å (6 O)", "other_H_Å": 2.035, "Bader_charge_e": 0.56}]}, "end_over_the_start_eV": {"r²SCAN": -0.09, "HSE06": -0.18, "DD-PBE0": -0.19, "HISS": -0.27, "HSE06, relaxed": -0.18}, "barrier_eV": {"r²SCAN": 0.32, "HSE06": 0.34, "DD-PBE0": 0.35, "HISS": 0.42, "HSE06, relaxed": 0.34}, "barrier's_range_across_methods": {"eV": 0.1, "percent_of_their_mean": 27}, "zero-point_change_eV": -0.03, "rates": {"100 °C": {"prefactor_THz": 8.5, "log10_of_the_rate_per_second": {"r²SCAN": 8.6, "HSE06": 8.3, "DD-PBE0": 8.2, "HISS": 7.3, "HSE06, relaxed": 8.3}, "range_in_decades": 1.3, "H's_rate_over_D's": 2.4}, "250 °C": {"prefactor_THz": 4.7, "log10_of_the_rate_per_second": {"r²SCAN": 9.6, "HSE06": 9.4, "DD-PBE0": 9.3, "HISS": 8.6, "HSE06, relaxed": 9.4}, "range_in_decades": 0.9, "H's_rate_over_D's": 2.1}, "400 °C": {"prefactor_THz": 3.3, "log10_of_the_rate_per_second": {"r²SCAN": 10.1, "HSE06": 10.0, "DD-PBE0": 9.9, "HISS": 9.4, "HSE06, relaxed": 9.9}, "range_in_decades": 0.7, "H's_rate_over_D's": 2.0}}}, {"hop": "from H₂ to one H on metal and a hydroxyl", "saddles_on_the_way": 2, "H_moves_Å": [1.43, 0.71], "film's_change": {"furthest_move": "In by 0.98 Å", "move_over_0.5_Å": "2 In, 1 O and 1 Zn", "bonds_broken": "3 In–O and 1 Zn–O", "bonds_made": "2 In–O"}, "saddle": {"its_unstable_mode_moves_most": "H", "hydrogen": [{"nearest_O_Å": 1.347, "next_O_Å": 2.59, "between_those_O_Å": 2.94, "nearest_O's_metals": "In at 2.05 Å (6 O), In at 2.17 Å (6 O), In at 2.19 Å (6 O)", "other_H_Å": 0.923, "Bader_charge_e": 0.37}, {"nearest_O_Å": 2.267, "its_metals": "Zn at 1.86 Å (4 O), In at 2.37 Å (4 O)", "other_H_Å": 0.923, "Bader_charge_e": -0.39}], "atoms_within_3.5_Å_of_the_moving_H_xyz": "H 0.00 0.00 0.00; H -0.34 0.82 -0.24; O 0.40 -1.26 0.25; Zn 0.48 2.20 0.71; O -1.97 -0.86 -1.44; O 0.92 0.95 2.23; In -1.45 -2.10 0.44; In -0.87 0.46 -2.52; O 1.29 0.24 -2.44; In 1.82 -1.64 -1.36; In 1.57 -1.11 2.09; O -1.66 -0.75 2.35; O 2.97 -1.03 0.47; O 2.01 2.52 -0.36; Zn -0.76 0.87 3.19", "imaginary_wavenumber_cm⁻¹": 570}, "end": {"hydrogen_is": "one H on metal and a hydroxyl", "hydrogen": [{"nearest_O_Å": 0.989, "next_O_Å": 2.52, "between_those_O_Å": 2.99, "nearest_O's_metals": "In at 2.09 Å (6 O), In at 2.26 Å (6 O), In at 2.27 Å (6 O)", "other_H_Å": 1.575, "Bader_charge_e": 0.57}, {"nearest_O_Å": 2.537, "its_metals": "Zn at 1.70 Å (3 O), In at 2.02 Å (4 O)", "other_H_Å": 1.575, "Bader_charge_e": -0.48}]}, "end_over_the_start_eV": {"r²SCAN": -0.05, "HSE06": -0.09, "DD-PBE0": -0.09, "HISS": -0.07, "HSE06, relaxed": -0.09}, "barrier_eV": {"r²SCAN": 0.34, "HSE06": 0.37, "DD-PBE0": 0.38, "HISS": 0.44, "HSE06, relaxed": 0.37}, "barrier's_range_across_methods": {"eV": 0.1, "percent_of_their_mean": 26}, "zero-point_change_eV": -0.04, "rates": {"100 °C": {"prefactor_THz": 64.0, "log10_of_the_rate_per_second": {"r²SCAN": 9.3, "HSE06": 8.8, "DD-PBE0": 8.7, "HISS": 7.9, "HSE06, relaxed": 8.9}, "range_in_decades": 1.3, "H's_rate_over_D's": 2.1}, "250 °C": {"prefactor_THz": 37.0, "log10_of_the_rate_per_second": {"r²SCAN": 10.3, "HSE06": 10.0, "DD-PBE0": 9.9, "HISS": 9.4, "HSE06, relaxed": 10.0}, "range_in_decades": 1.0, "H's_rate_over_D's": 2.0}, "400 °C": {"prefactor_THz": 26.0, "log10_of_the_rate_per_second": {"r²SCAN": 10.9, "HSE06": 10.6, "DD-PBE0": 10.6, "HISS": 10.2, "HSE06, relaxed": 10.7}, "range_in_decades": 0.7, "H's_rate_over_D's": 1.9}}}, {"hop": "H₂ moves to another place", "saddles_on_the_way": 1, "H_moves_Å": [3.08, 2.94], "film's_change": {"furthest_move": "O by 0.13 Å"}, "saddle": {"its_unstable_mode_moves_most": "H", "hydrogen": [{"nearest_O_Å": 1.874, "other_H_Å": 0.75, "Bader_charge_e": 0.05}, {"nearest_O_Å": 2.109, "its_metals": "Zn at 2.13 Å (4 O)", "other_H_Å": 0.75, "Bader_charge_e": -0.09}], "atoms_within_3.5_Å_of_the_moving_H_xyz": "H 0.00 0.00 0.00; H -0.64 -0.07 -0.38; O 1.71 0.02 1.24; Zn -0.03 0.10 2.13; Zn 2.05 -0.94 -0.34; O 0.01 2.51 0.62; O -2.05 0.08 -1.61; O 0.84 -2.22 -1.11; O -1.77 0.84 2.18; In 1.91 2.11 1.43; Ga -0.48 3.05 -1.05; O 2.70 -0.12 -2.07; Zn 1.20 -1.49 -2.86", "imaginary_wavenumber_cm⁻¹": 270}, "end": {"hydrogen_is": "H₂", "hydrogen": [{"nearest_O_Å": 1.959, "other_H_Å": 0.75, "Bader_charge_e": 0.06}, {"nearest_O_Å": 2.427, "other_H_Å": 0.75, "Bader_charge_e": -0.08}]}, "end_over_the_start_eV": {"r²SCAN": 0.29, "HSE06": 0.28, "DD-PBE0": 0.28, "HISS": 0.28, "HSE06, relaxed": 0.28}, "barrier_eV": {"r²SCAN": 0.5, "HSE06": 0.48, "DD-PBE0": 0.48, "HISS": 0.47, "HSE06, relaxed": 0.48}, "barrier's_range_across_methods": {"eV": 0.03, "percent_of_their_mean": 6}, "zero-point_change_eV": 0.01, "rates": {"100 °C": {"prefactor_THz": 2.2, "log10_of_the_rate_per_second": {"r²SCAN": 5.5, "HSE06": 5.9, "DD-PBE0": 5.9, "HISS": 5.9, "HSE06, relaxed": 5.8}, "range_in_decades": 0.4, "H's_rate_over_D's": 1.3}, "250 °C": {"prefactor_THz": 2.4, "log10_of_the_rate_per_second": {"r²SCAN": 7.5, "HSE06": 7.8, "DD-PBE0": 7.8, "HISS": 7.8, "HSE06, relaxed": 7.7}, "range_in_decades": 0.3, "H's_rate_over_D's": 1.4}, "400 °C": {"prefactor_THz": 2.5, "log10_of_the_rate_per_second": {"r²SCAN": 8.6, "HSE06": 8.8, "DD-PBE0": 8.8, "HISS": 8.8, "HSE06, relaxed": 8.8}, "range_in_decades": 0.2, "H's_rate_over_D's": 1.4}}}]}], "note_on_the_runs": "A run of rough relaxations has up to four, with the time of all and the steps of the longest.", "run_times": ["rough r²SCAN relaxations of a search, in our DFT code, 9 runs (164 atoms): 90 to 382 s each on 8 vCPUs (AMD EPYC).", "rough r²SCAN bands, with their saddles and descents, in our DFT code, 27 runs (164 atoms): 274 to 2,416 s each on 8 vCPUs (AMD EPYC, Intel Xeon).", "r²SCAN saddle search and single point, in our DFT code, 3 runs (164 atoms): 179 to 199 s each on 8 vCPUs (AMD EPYC).", "single points in HSE06, DD-PBE0, HISS, with the search for lower states, in our DFT code, 6 runs (164 atoms): 40 to 59 s each on one H100.", "HSE06 saddle search and single point, in our DFT code, 3 runs (164 atoms): 29 to 34 s each on one H100.", "r²SCAN relaxation and single point, in our DFT code, 3 runs (164 atoms): 141 to 250 s each on 8 vCPUs (AMD EPYC, Intel Xeon).", "HSE06 relaxation and single point, in our DFT code, 3 runs (164 atoms): 24 to 25 s each on one H100.", "the whole cell's rough r²SCAN force constants, by finite differences, in our DFT code, 4 runs (164 atoms): 181 to 199 s each on one H100."]}